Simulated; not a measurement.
{"property": "nucleation of a metal on a surface: a small cluster, flat against heaped", "metal": "Ag", "atoms": 3, "substrate": "α-cristobalite SiO₂(101) with 4.9 F per nm²", "series": ["Ag clusters on α-cristobalite SiO₂(101) with 4.9 F per nm², by the number of atoms", "Clusters of 3 atoms on α-cristobalite SiO₂(101) with 4.9 F per nm², by the metal", "Clusters of 3 Ag atoms, by the substrate"], "slab": "The slab was cut from the bulk crystal, with two sheets of tetrahedra. Its lowest layers are held at the bulk's places, and their cut bonds are capped with H. Its top was annealed with the learned potential PET-MAD-S 1.6, and r²SCAN+rVV10 then chose among several forms. Its cell has 104 atoms.", "method": "Plane-wave PAW DFT, with a dipole correction, a 2×2 k-mesh and 0.03 eV of Gaussian smearing, from which the energies are extrapolated to none. r²SCAN+rVV10 (cutoff 570 eV) chose the structures. PBEsol (510 eV) and rev-vdW-DF2 (510 eV) relaxed those again wherever they give a value, with no wider search. All are on r²SCAN+rVV10's lattice. In the DFT code each final energy had a search for lower electronic states with collinear spins, which doesn't try every magnetic order. There is no spin–orbit, zero-point or thermal term, and no vibrations were calculated. The free atom is in each method's lowest state, which needn't be the real atom's.", "search": "The learned potentials PET-MAD-S v1.6.0 and PET-OMat-S v1.0.0 (with D3) and a third one relaxed 370 random, grown and altered starts, and any that split or came within 4.3 Å of its periodic image was dropped. r²SCAN+rVV10 at 450 eV on a 1×1 k-mesh shifted off Γ began to relax 17 of their low structures, and went on with 8, of which 4 had the full settings. A potential also chose some of the relaxations' steps, but every structure here ends on DFT's own forces (at most 0.06 eV/Å, or 0.08 in the other relaxed methods).", "definitions": "A cluster is heaped if an atom sits on top of others, or stands over 1.2 Å above one and clearly further from the slab, so an upright one counts. Any other is called flat, and can be tilted, puckered or even three-dimensional. Either may be a saddle. One under which a bond of the slab has parted counts apart, as reacted. Reactions, alloying and defects weren't searched for. But for their difference, the energies are of the lower of flat and heaped, and a positive binding is a gain.", "known_errors": "This method missed our own marks against measurements. In r²SCAN+rVV10, dimers' binding on metals had a median error of 47% (0.09 eV; always guessing the measured median gives 34%), too strong in 6 of 14, with the right sign in 10 of 11 changes over 0.1 eV. Lone atoms' binding, nearly all on metals, had a median error of 26% (0.53 eV; always guessing the measured median gives 15%), too strong in 21 of 26, with the right sign in 48 of 62 changes over 0.1 eV. Whether the flat cluster of six is the lower gave the observed wetting in 50 of 59 pairs, and wrongly said 'wets' in 9 and 'does not wet' in 0, while guessing that metals alone are wetted gets 50. No nitride, silica or passivated face was among these. A search of twice the effort from another seed, on 25 random pairs of this sort, ended over 0.1 eV lower for 8 of 129 structures and as much higher for 1 (by at most 1.2 eV, or 11% of that one's binding against free atoms). It found 6 forms that the first hadn't, and missed 3. With a denser mesh (and a metal one layer thicker) or a wider sheet, the binding per atom of 12 clusters of four against free atoms moved by at most 0.09 eV (2%). Heaped less flat moved by at most 0.11 eV (10% of its mean size), but for one case whose new search missed the lowest heap, by 2.0 eV.", "energies_eV": {"heaped less flat, for the whole cluster (positive if flat is lower)": {"r²SCAN+rVV10": 0.03, "PBEsol": -0.01, "rev-vdW-DF2": 0.02}, "binding per atom, against lone adatoms": {"r²SCAN+rVV10": 0.92, "PBEsol": 1.03, "rev-vdW-DF2": 0.85}, "binding of the last atom, against a lone adatom": {"r²SCAN+rVV10": 0.97, "PBEsol": 1.1, "rev-vdW-DF2": 0.81}, "energy per atom over the bulk metal": {"r²SCAN+rVV10": 2.01, "PBEsol": 2.0, "rev-vdW-DF2": 1.76}, "binding per atom, against free atoms": {"r²SCAN+rVV10": 1.16, "PBEsol": 1.09, "rev-vdW-DF2": 1.0}}, "agreement_on_the_sign": {"heaped less flat, for the whole cluster (positive if flat is lower)": "too close to tell, as a value is within 0.05 eV of zero", "binding per atom, against lone adatoms": "all 3 methods agree"}, "structures_in_r²SCAN+rVV10": {"surface_cell_ang": [[12.86, 0.0], [-2.05, 12.69]], "flat": {"shape": "planar", "raised_atoms": 0, "distances_between_neighbours_ang": [2.58, 2.63, 2.82], "each_atom's_nearest_in_the_slab_ang": ["F 2.65, O 3.01", "F 3.19, O 3.49", "F 3.13"], "heights_over_the_clean_slab's_highest_atom_but_H_ang": [1.0, 1.49, 1.6], "largest_move_of_a_slab_atom_but_H_ang": 0.15, "bader_charge_e": 0.11, "atoms'_Hirshfeld_moments_muB": [0.1, 0.3, 0.5], "moment_of_the_cell_muB": 1.0, "highest_filled_and_lowest_empty_level_on_the_mesh_from_the_vacuum_eV": [-3.88, -3.21], "binding_within_the_cluster_lifted_off_and_frozen_eV": 2.89, "binding_of_that_frozen_cluster_to_the_slab_eV": 0.59, "distance_to_its_periodic_image_ang": 10.3, "atoms_from_its_middle_ang": ["Ag -1.12 -0.87 -0.36", "Ag 1.41 -0.69 0.13", "Ag -0.29 1.56 0.24"], "nearest_slab_atoms_ang": ["F -3.56 -0.99 -1.38", "O -2.14 0.57 -2.80", "F 2.01 1.73 -1.87", "O -1.02 -2.70 -3.19"]}, "heaped": {"shape": "planar", "raised_atoms": 1, "distances_between_neighbours_ang": [2.59, 2.6, 2.82], "each_atom's_nearest_in_the_slab_ang": ["O 3.47", "O 2.53", "F 3.41"], "heights_over_the_clean_slab's_highest_atom_but_H_ang": [1.67, 0.73, 2.48], "largest_move_of_a_slab_atom_but_H_ang": 0.12, "bader_charge_e": 0.08, "atoms'_Hirshfeld_moments_muB": [0.4, 0.1, 0.4], "moment_of_the_cell_muB": 1.0, "highest_filled_and_lowest_empty_level_on_the_mesh_from_the_vacuum_eV": [-3.86, -3.13], "binding_within_the_cluster_lifted_off_and_frozen_eV": 2.89, "binding_of_that_frozen_cluster_to_the_slab_eV": 0.55, "distance_to_its_periodic_image_ang": 10.3, "atoms_from_its_middle_ang": ["Ag 1.08 -1.17 0.04", "Ag -1.13 -0.17 -0.90", "Ag 0.05 1.34 0.85"], "nearest_slab_atoms_ang": ["O -2.36 0.42 -3.03", "F -3.84 -1.08 -1.63", "O 0.10 0.56 -3.94", "Si -3.67 -0.51 -3.09"]}}, "lone_adatom": {"binding_against_the_free_atom_eV": {"r²SCAN+rVV10": 0.24, "PBEsol": 0.05, "rev-vdW-DF2": 0.15}, "in_r²SCAN+rVV10": {"each_atom's_nearest_in_the_slab_ang": ["O 3.20, F 3.37, O 3.38, O 3.39, O 3.48, F 3.50"], "heights_over_the_clean_slab's_highest_atom_but_H_ang": [0.77], "largest_move_of_a_slab_atom_but_H_ang": 0.02, "bader_charge_e": 0.07, "atoms'_Hirshfeld_moments_muB": [0.8], "moment_of_the_cell_muB": 1.0, "highest_filled_and_lowest_empty_level_on_the_mesh_from_the_vacuum_eV": [-5.0, -3.79]}}, "free_atom's_unpaired_electrons": {"r²SCAN+rVV10": 1.0, "PBEsol": 1.0, "rev-vdW-DF2": 1.0, "HSE06+D3(BJ)": 1.0}, "bulk_metal_cohesive_energy_eV": {"r²SCAN+rVV10": 3.17, "PBEsol": 3.09, "rev-vdW-DF2": 2.77}, "clean_slab_in_r²SCAN+rVV10": {"band_edges_from_the_vacuum_on_a_2x2_mesh_through_Gamma_eV": [-9.39, -2.32]}, "other_runs": "Those of the lone adatom, the clean slab and the other references are in this pair's record of two atoms, and each smaller cluster's in its own.", "run_times": ["relaxations with a learned potential, and not DFT, 4 runs (107 atoms): 1 to 13 s each on one shared H100.", "search for a cluster's structures on the learned potential PET-MAD-S v1.6.0 (107 atoms): 550 s on 8 vCPUs (AMD EPYC).", "search for a cluster's structures on the learned potential PET-OMat-S v1.0.0 (107 atoms): 633 s on 8 vCPUs (AMD EPYC).", "r²SCAN+rVV10 points of a first look at a cluster, in the DFT code, 7 runs (107 atoms): 149 to 225 s each on 8 vCPUs (AMD EPYC, AMD EPYC 9755, Intel Xeon).", "r²SCAN+rVV10 points of a first look at a cluster (first steps chosen on PET-MAD-S v1.6.0, corrected to them), in the DFT code, 5 runs (107 atoms): 187 to 376 s each on 8 vCPUs (AMD EPYC 9755, Intel Xeon).", "r²SCAN+rVV10 points of a first look at a cluster (first steps chosen on PET-OMat-S v1.0.0, corrected to them), in the DFT code, 5 runs (107 atoms): 166 to 446 s each on 8 vCPUs (AMD EPYC, Intel Xeon).", "r²SCAN+rVV10 points that relax a cluster, in the DFT code, 6 runs (107 atoms): 237 to 457 s each on 8 vCPUs (AMD EPYC 9755, Intel Xeon).", "r²SCAN+rVV10 points that relax a cluster (first steps chosen on PET-MAD-S v1.6.0, corrected to them), in the DFT code, 2 runs (107 atoms): 95 to 749 s each on 8 vCPUs (AMD EPYC 9755, Intel Xeon).", "r²SCAN+rVV10 points that relax a cluster, with the search for lower states, in the DFT code, 3 runs (107 atoms): 367 to 482 s each on 16 vCPUs (AMD EPYC, Intel Xeon, Intel Xeon 6975P-C).", "r²SCAN+rVV10 points that relax a cluster, with the search for lower states (first steps chosen on PET-MAD-S v1.6.0, corrected to them), in the DFT code (107 atoms): 370 s on 16 vCPUs (Intel Xeon 6975P-C).", "PBEsol points that relax a cluster, with the search for lower states (first steps chosen on PET-MAD-S v1.6.0, corrected to them), in the DFT code (107 atoms): 329 s on 16 vCPUs (AMD EPYC).", "rev-vdW-DF2 points that relax a cluster, with the search for lower states (first steps chosen on PET-MAD-S v1.6.0, corrected to them), in the DFT code (107 atoms): 341 s on 16 vCPUs (AMD EPYC).", "r²SCAN+rVV10 single points of a cluster lifted off its slab, with the search for lower states, in the DFT code, 2 runs (3 atoms): 84 to 117 s each on 8 vCPUs (AMD EPYC, Intel Xeon).", "PBEsol points that relax a cluster, with the search for lower states, in the DFT code (107 atoms): 279 s on 16 vCPUs (Intel Xeon).", "rev-vdW-DF2 points that relax a cluster, with the search for lower states, in the DFT code (107 atoms): 228 s on 16 vCPUs (AMD EPYC)."]}